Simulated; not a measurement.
{"material": "P-3m1 SrMg₂N₂(0001) on F-43m GaN(110)", "family": "junctions of semiconductors and insulators", "design": {"substrate": "GaN F-43m", "film": "SrMg2N2", "fit": 1}, "method": "One abrupt interface between two stoichiometric slabs in vacuum, at 0 K, with the film strained to the substrate. Indices are on the axes of each space group's standard setting. Each crystal was relaxed beforehand in r²SCAN+rVV10 in VASP. The learned potential PET-MAD ranked its faces and endings, and with D3 chose the arrangement, and but for magnetic metals and some other magnets set the film's thinning and inner displacements and each slab's far face, which DFT holds as they are. r²SCAN+rVV10 in our DFT code (PAW, 480 eV, dipole correction) relaxed up to 6 Å on each side of the interface, and the same atoms of each slab alone, for up to three pairs of endings. The values are those of the pair with the highest work of separation less the cost of its two cuts, which is the potential's less what the bare slabs gain in DFT. Band edges are those of the unstrained bulk crystals in HSE06, plus any spin–orbit shift from r²SCAN in VASP, lined up by the atoms' potentials in each slab's middle, and followed to the interface along any field there.", "check_against_measurements": {"summary": "The valence offsets were compared with published measurements on 103 pairs, whatever face was measured, and the conduction offsets on 40, many of them derived from measured gaps. They were 0.91 and 0.93 eV off (root mean square). Half of the valence offsets were within 0.38 eV, but 19 missed by over 1 eV, and the worst by 3.9 eV. Sorted afterwards, those with a face that is said to be made neutral by a partly filled plane, or with a warning of a field, did no better than predicting no change, and those with a gap of over 6 eV were about 1.2 eV off. The work and the dipole are unchecked. About a fifth of the library was added after this comparison: most of its magnets, ordered alloys and semimetals, every crystal of over 24 atoms, and those with Pr, Nd or a noble gas.", "properties": {"valence offset": {"bar": "missed, with a mean error in a change of 0.92 eV, against a bar of 0.35 and 1.76 for predicting no change", "least_change_taken_as_resolved": "0.95 eV"}, "conduction offset": {"bar": "missed, with a mean error in a change of 0.70 eV, against a bar of 0.35 and 1.42 for predicting no change", "least_change_taken_as_resolved": "0.95 eV"}}}, "known_limit": "Our DFT code often warns that a k-mesh, which is shifted off Γ, lacks the crystal's symmetry. For 107 bulk crystals with that warning, the HSE06 gaps were within 0.1 eV of VASP's. Its effect on the slabs is untested.", "warnings": ["Nothing tests how far the two crystals would react in time, or whether this interface could be grown. Other faces, endings or oxygen contents can give very different values."], "substrate": {"formula": "GaN", "space_group": "F-43m", "lattice_lengths_A": [4.497, 4.497, 4.497], "face": "(110)", "cells_in_the_ending": 1, "outer_planes_before_relaxing": "GaN, GaN at 1.6 Å", "on_the_relaxed_bare_face": "each element's outermost atom lies at a depth of 0.0 Å for N and 0.2 Å for Ga", "hse06_gap_eV": 3.0, "r2scan_rvv10_gap_without_spin_orbit_coupling_eV": 2.14, "spin_orbit_coupling_included": true, "bare_ionisation_energy_eV": 6.66, "bare_electron_affinity_eV": 3.66}, "film": {"formula": "SrMg2N2", "space_group": "P-3m1", "lattice_lengths_A": [3.603, 3.603, 6.334], "face": "(0001)", "cells_in_the_ending": 1, "outer_planes_before_relaxing": "Mg, N at 0.6 Å, Sr at 2.3 Å", "on_the_relaxed_bare_face": "each element's outermost atom lies at a depth of 0.0 Å for Mg, 0.6 Å for N and 2.3 Å for Sr", "note": "The lattice lengths are the unstrained crystal's, and the bare levels the strained film's.", "hse06_gap_eV": 2.95, "r2scan_rvv10_gap_without_spin_orbit_coupling_eV": 2.42, "spin_orbit_coupling_included": true, "bare_ionisation_energy_eV": 4.02, "bare_electron_affinity_eV": 1.08}, "fit": "5 cells of SrMg₂N₂(0001) on 4 of GaN(110), with [1-100] along [1-10], in 57.2 Å² and 171 atoms; the film is strained by +1.9% and −0.1% in the plane and −0.4% along its normal", "values": {"valence_offset_eV": 0.7, "conduction_offset_eV": 0.64, "work_of_separation_J_per_m2": 1.88, "shortest_distance_across_A": 2.01, "interface_dipole_eV": -1.94, "alignment": "staggered (type II), with the lower conduction edge in GaN and the higher valence edge in SrMg₂N₂"}, "standard_errors": {}, "definitions": {"valence_offset_eV": "The film's valence edge less the substrate's.", "conduction_offset_eV": "The film's conduction edge less the substrate's.", "work_of_separation_J_per_m2": "The energy to part the interface into two relaxed slabs, with the film still strained.", "shortest_distance_across_A": "The shortest distance between an atom of the substrate and one of the film.", "interface_dipole_eV": "How far joining raises the film's levels against the substrate's, from where a common vacuum level puts them."}, "search": ["the learned potential PET-MAD, with D3's dispersion, relaxed 32 placings, and has a work of separation of 1.94 J/m² for this one", "GaN ends, before relaxing and in one cell of its face, in GaN, GaN at 1.6 Å", "SrMg₂N₂ ends, before relaxing and in one cell of its face, in Mg, N at 0.6 Å, Sr at 2.3 Å"], "other_endings": [], "bonding": "shortest distance across 2.01 Å (N–Ga, the film's atom first); contacts within 1.17 times their covalent radii and 0.7 Å of both atoms' shortest: N–Ga 3.5 per nm² at 2.01–2.02 Å, Mg–N 7.0 per nm² at 2.02–2.19 Å, Mg–Ga 7.0 per nm² at 2.69–2.88 Å", "structure": {"cell_A": [[-6.359, 0.0, 0.0], [-3.18, -8.993, 0.0], [0.0, 0.0, 50.4]], "symbols": "Ga N Ga N Ga N Ga N Ga N Ga N Ga N Ga N Ga N Ga N Ga N Ga N Ga N Ga N Ga N Ga N Ga N Ga N Ga N Ga N Ga N Ga N Ga N Ga N Ga N Ga N Ga N Ga N Ga N Ga N Ga N Ga N Ga N Ga N Ga N Ga N Ga N Ga N Ga N Ga N Ga N Ga N Ga N Ga N Ga N Ga N Ga N Ga N Mg N Sr N Mg Mg N Sr N Mg Mg N Sr N Mg Mg N Sr N Mg Mg N Sr N Mg Mg N Sr N Mg Mg N Sr N Mg Mg N Sr N Mg Mg N Sr N Mg Mg N Sr N Mg Mg N Sr N Mg Mg N Sr N Mg Mg N Sr N Mg Mg N Sr N Mg Mg N Sr N Mg", "substrate_atoms": 96, "positions_from_the_learned_potential_A": [[-4.77, -2.03, 7.05], [-3.18, -1.13, 6.82], [-6.36, -4.48, 8.38], [-4.77, -3.38, 8.42], [-4.77, -2.24, 10.03], [-6.36, -1.11, 10.0], [-6.36, -4.5, 11.59], [-4.77, -3.37, 11.59], [-4.77, -2.25, 13.18], [-6.36, -1.12, 13.18], [-3.18, -4.5, 14.77], [-4.77, -3.37, 14.77], [-4.77, -2.25, 16.36], [-3.18, -1.12, 16.36], [-6.36, -4.5, 17.95], [-4.77, -3.37, 17.95], [-4.76, -2.25, 19.53], [-6.36, -1.14, 19.52], [-6.36, -4.49, 21.16], [-4.76, -3.37, 21.12], [-4.77, -2.26, 22.72], [-6.35, -1.16, 22.62], [-6.37, -4.55, 24.42], [-4.8, -3.37, 24.33], [-1.59, -2.03, 7.05], [-6.36, -1.13, 6.82], [-3.18, -4.48, 8.38], [-1.59, -3.38, 8.42], [-1.59, -2.24, 10.03], [-3.18, -1.11, 10.0], [-3.18, -4.5, 11.59], [-1.59, -3.37, 11.59], [-1.59, -2.25, 13.18], [-3.18, -1.12, 13.18], [-6.36, -4.5, 14.77], [-1.59, -3.37, 14.77], [-1.59, -2.25, 16.36], [-6.36, -1.12, 16.36], [-3.18, -4.5, 17.95], [-1.59, -3.37, 17.95], [-1.6, -2.25, 19.53], [-3.18, -1.12, 19.56], [-3.18, -4.49, 21.07], [-1.6, -3.37, 21.13], [-1.59, -2.22, 22.72], [-3.2, -1.12, 22.82], [-3.18, -4.25, 23.99], [-1.56, -3.4, 24.22], [-4.77, -6.53, 7.05], [-3.18, -5.63, 6.82], [-6.36, -8.98, 8.38], [-4.77, -7.88, 8.42], [-4.77, -6.74, 10.03], [-6.36, -5.61, 10.0], [-3.18, 0.0, 11.59], [-4.77, -7.87, 11.59], [-4.77, -6.74, 13.18], [-6.36, -5.62, 13.18], [-0.0, 0.0, 14.77], [-4.77, -7.87, 14.77], [-4.77, -6.74, 16.36], [-3.18, -5.62, 16.36], [-3.18, 0.0, 17.95], [-4.77, -7.87, 17.95], [-4.78, -6.75, 19.54], [-6.36, -5.61, 19.56], [-3.19, -0.01, 21.18], [-4.77, -7.87, 21.14], [-4.79, -6.76, 22.76], [-6.34, -5.62, 22.77], [-6.4, -8.92, 24.45], [-4.74, -7.94, 24.31], [-7.95, -6.53, 7.05], [-6.36, -5.63, 6.82], [-3.18, -8.98, 8.38], [-7.95, -7.88, 8.42], [-7.95, -6.74, 10.03], [-3.18, -5.61, 10.0], [0.0, 0.0, 11.59], [-7.95, -7.87, 11.59], [-7.95, -6.74, 13.18], [-3.18, -5.62, 13.18], [-3.18, 0.0, 14.77], [-7.95, -7.87, 14.77], [-7.95, -6.74, 16.36], [-6.36, -5.62, 16.36], [0.0, 0.0, 17.95], [-7.95, -7.87, 17.95], [-7.94, -6.74, 19.52], [-3.18, -5.64, 19.53], [-3.18, -8.98, 21.04], [-7.95, -7.86, 21.1], [-7.93, -6.7, 22.67], [-3.2, -5.63, 22.69], [-3.14, -8.81, 23.92], [-7.96, -7.83, 24.19], [-3.44, -3.47, 43.58], [-4.5, -1.68, 43.0], [-2.36, -1.67, 41.24], [-3.42, -3.47, 39.46], [-4.49, -1.67, 38.91], [-3.41, -3.47, 37.27], [-4.48, -1.67, 36.71], [-2.36, -1.67, 34.93], [-3.42, -3.47, 33.16], [-4.49, -1.67, 32.6], [-3.41, -3.47, 30.93], [-4.49, -1.68, 30.41], [-2.39, -1.65, 28.59], [-3.42, -3.56, 27.14], [-4.6, -2.07, 26.1], [-6.61, -5.27, 43.58], [-1.32, -3.47, 43.0], [-5.54, -3.47, 41.24], [-6.6, -5.27, 39.46], [-1.31, -3.47, 38.91], [-6.59, -5.27, 37.27], [-1.3, -3.47, 36.71], [-5.54, -3.47, 34.93], [-6.6, -5.27, 33.16], [-1.31, -3.47, 32.6], [-6.59, -5.26, 30.98], [-1.29, -3.47, 30.42], [-5.56, -3.44, 28.64], [-6.54, -5.23, 26.32], [-1.47, -3.18, 26.22], [-6.61, -8.87, 43.58], [-7.68, -7.07, 43.0], [-5.54, -7.07, 41.24], [-6.6, -8.87, 39.46], [-7.66, -7.07, 38.91], [-6.59, -8.87, 37.27], [-7.66, -7.07, 36.71], [-5.54, -7.07, 34.93], [-6.6, -8.87, 33.16], [-7.66, -7.07, 32.6], [-6.61, -8.88, 30.97], [-7.62, -7.07, 30.41], [-5.48, -7.08, 28.74], [-3.39, -0.11, 26.47], [-7.79, -7.03, 26.06], [-3.44, -7.07, 43.58], [-4.5, -5.27, 43.0], [-2.36, -5.27, 41.24], [-3.42, -7.07, 39.46], [-4.49, -5.27, 38.91], [-3.41, -7.07, 37.27], [-4.48, -5.27, 36.71], [-2.36, -5.27, 34.93], [-3.42, -7.07, 33.16], [-4.49, -5.27, 32.6], [-3.38, -7.09, 30.93], [-4.49, -5.29, 30.4], [-2.31, -5.26, 28.63], [-3.37, -7.04, 27.17], [-4.4, -5.36, 26.38], [-6.61, -1.67, 43.58], [-4.5, -8.87, 43.0], [-8.72, -8.86, 41.24], [-6.6, -1.68, 39.46], [-4.49, -8.87, 38.91], [-6.59, -1.67, 37.27], [-4.48, -8.87, 36.71], [-8.72, -8.87, 34.93], [-6.6, -1.68, 33.16], [-4.49, -8.87, 32.6], [-6.6, -1.65, 30.93], [-4.51, -8.85, 30.4], [-8.64, -8.91, 28.5], [-6.61, -1.62, 26.99], [-4.43, -8.71, 26.3]], "relaxed_positions_A": [[-4.77, -2.03, 7.05], [-3.18, -1.13, 6.82], [-6.36, -4.48, 8.38], [-4.77, -3.38, 8.42], [-4.77, -2.24, 10.03], [-6.36, -1.11, 10.0], [-6.36, -4.5, 11.59], [-4.77, -3.37, 11.59], [-4.77, -2.25, 13.18], [-6.36, -1.12, 13.18], [-3.18, -4.5, 14.77], [-4.77, -3.37, 14.77], [-4.77, -2.25, 16.36], [-3.18, -1.12, 16.36], [-6.36, -4.5, 17.95], [-4.77, -3.37, 17.95], [-4.76, -2.25, 19.54], [-6.36, -1.14, 19.52], [-6.35, -4.49, 21.17], [-4.77, -3.37, 21.12], [-4.77, -2.26, 22.72], [-6.35, -1.16, 22.63], [-6.37, -4.55, 24.44], [-4.81, -3.35, 24.33], [-1.59, -2.03, 7.05], [-6.36, -1.13, 6.82], [-3.18, -4.48, 8.38], [-1.59, -3.38, 8.42], [-1.59, -2.24, 10.03], [-3.18, -1.11, 10.0], [-3.18, -4.5, 11.59], [-1.59, -3.37, 11.59], [-1.59, -2.25, 13.18], [-3.18, -1.12, 13.18], [-6.36, -4.5, 14.77], [-1.59, -3.37, 14.77], [-1.59, -2.25, 16.36], [-6.36, -1.12, 16.36], [-3.18, -4.5, 17.95], [-1.59, -3.37, 17.95], [-1.6, -2.25, 19.54], [-3.18, -1.12, 19.56], [-3.18, -4.49, 21.09], [-1.59, -3.37, 21.13], [-1.59, -2.22, 22.73], [-3.2, -1.12, 22.81], [-3.18, -4.25, 24.03], [-1.56, -3.4, 24.23], [-4.77, -6.53, 7.05], [-3.18, -5.63, 6.82], [-6.36, -8.98, 8.38], [-4.77, -7.88, 8.42], [-4.77, -6.74, 10.03], [-6.36, -5.61, 10.0], [-3.18, 0.0, 11.59], [-4.77, -7.87, 11.59], [-4.77, -6.74, 13.18], [-6.36, -5.62, 13.18], [0.0, 0.0, 14.77], [-4.77, -7.87, 14.77], [-4.77, -6.74, 16.36], [-3.18, -5.62, 16.36], [-3.18, 0.0, 17.95], [-4.77, -7.87, 17.95], [-4.78, -6.75, 19.55], [-6.36, -5.61, 19.56], [-3.19, -0.01, 21.18], [-4.77, -7.87, 21.14], [-4.79, -6.77, 22.77], [-6.34, -5.62, 22.77], [-6.4, -8.92, 24.46], [-4.73, -7.95, 24.32], [-7.95, -6.53, 7.05], [-6.36, -5.63, 6.82], [-3.18, -8.98, 8.38], [-7.95, -7.88, 8.42], [-7.95, -6.74, 10.03], [-3.18, -5.61, 10.0], [0.0, 0.0, 11.59], [-7.95, -7.87, 11.59], [-7.95, -6.74, 13.18], [-3.18, -5.62, 13.18], [-3.18, 0.0, 14.77], [-7.95, -7.87, 14.77], [-7.95, -6.74, 16.36], [-6.36, -5.62, 16.36], [0.0, 0.0, 17.95], [-7.95, -7.87, 17.95], [-7.94, -6.74, 19.53], [-3.18, -5.63, 19.53], [-3.18, -8.98, 21.06], [-7.95, -7.86, 21.11], [-7.93, -6.7, 22.68], [-3.2, -5.62, 22.7], [-3.13, -8.82, 23.95], [-7.96, -7.83, 24.2], [-3.42, -3.48, 43.6], [-4.48, -1.68, 43.02], [-2.35, -1.67, 41.26], [-3.4, -3.48, 39.48], [-4.47, -1.68, 38.93], [-3.4, -3.48, 37.28], [-4.47, -1.68, 36.72], [-2.35, -1.68, 34.95], [-3.4, -3.48, 33.18], [-4.47, -1.68, 32.61], [-3.4, -3.48, 30.95], [-4.48, -1.68, 30.41], [-2.38, -1.66, 28.6], [-3.42, -3.57, 27.12], [-4.61, -2.07, 26.09], [-6.6, -5.27, 43.6], [-1.31, -3.48, 43.02], [-5.53, -3.47, 41.26], [-6.58, -5.28, 39.48], [-1.29, -3.48, 38.93], [-6.58, -5.27, 37.28], [-1.29, -3.48, 36.72], [-5.53, -3.48, 34.95], [-6.58, -5.28, 33.18], [-1.29, -3.48, 32.61], [-6.58, -5.26, 30.99], [-1.28, -3.47, 30.42], [-5.54, -3.44, 28.66], [-6.55, -5.23, 26.32], [-1.47, -3.18, 26.23], [-6.6, -8.87, 43.6], [-7.66, -7.07, 43.02], [-5.53, -7.07, 41.26], [-6.58, -8.87, 39.48], [-7.65, -7.07, 38.93], [-6.58, -8.87, 37.28], [-7.65, -7.07, 36.72], [-5.53, -7.07, 34.95], [-6.58, -8.87, 33.18], [-7.65, -7.07, 32.61], [-6.6, -8.89, 30.98], [-7.61, -7.08, 30.42], [-5.46, -7.08, 28.77], [-3.39, -0.13, 26.47], [-7.8, -7.02, 26.07], [-3.42, -7.07, 43.6], [-4.48, -5.28, 43.02], [-2.35, -5.27, 41.26], [-3.4, -7.07, 39.48], [-4.47, -5.28, 38.93], [-3.4, -7.07, 37.28], [-4.47, -5.27, 36.72], [-2.35, -5.27, 34.95], [-3.4, -7.07, 33.18], [-4.47, -5.28, 32.61], [-3.36, -7.09, 30.95], [-4.48, -5.29, 30.4], [-2.3, -5.26, 28.64], [-3.38, -7.05, 27.18], [-4.41, -5.37, 26.39], [-6.6, -1.68, 43.6], [-4.48, -8.87, 43.02], [-8.71, -8.87, 41.26], [-6.58, -1.68, 39.48], [-4.47, -8.87, 38.93], [-6.58, -1.68, 37.28], [-4.47, -8.87, 36.72], [-8.71, -8.87, 34.95], [-6.58, -1.68, 33.18], [-4.47, -8.87, 32.61], [-6.59, -1.66, 30.95], [-4.49, -8.86, 30.4], [-8.63, -8.91, 28.51], [-6.61, -1.61, 26.98], [-4.43, -8.71, 26.31]], "largest_force_eV_per_A": 0.01}, "run_times": ["structure search with the learned potential PET-MAD and D3 (171 atoms): 327 s on 16 vCPUs (AMD EPYC).", "r²SCAN+rVV10 potentials and edges of a bulk crystal in our DFT code, 2 runs (2 to 5 atoms): 6 s each on 16 vCPUs (AMD EPYC).", "HSE06 band edges of a bulk crystal in our DFT code, 2 runs (2 to 5 atoms): 4 to 9 s each on 16 vCPUs (AMD EPYC, Intel Xeon).", "r²SCAN+rVV10 relaxation of a slab in our DFT code, 3 runs (75 to 171 atoms): 72 to 600 s each on 16 vCPUs (AMD EPYC, Intel Xeon).", "r²SCAN+rVV10 single point of a slab in our DFT code, 3 runs (75 to 171 atoms): 41 to 333 s each on 16 vCPUs (AMD EPYC, Intel Xeon)."]}